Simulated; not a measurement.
{"formula": "Au(HF2)F4", "space_group": "C2", "property": "orbital make-up of the electronic states", "method": {"name": "r²SCAN+rVV10, with Löwdin's projections of the states", "program": "our DFT code", "known_error": "In our tests on 61 crystals, our DFT code and VASP agreed within 0.05 eV on a centre and 1 point on a share nine times in ten, but another choice of orbitals often changes a share by 10 to 60% of itself, and typically moves a centre by 0.1 eV, or by 0.3 for an early metal's d and 0.7 for a metal's p."}, "notes": ["Our DFT code projects the states on free atoms' orbitals, made orthogonal by Löwdin's method, and our own script averages over energy, so counts and shares are approximate.", "A shell's centre is the mean energy of the middle 80% of its filled states, over all its element's atoms, and its marks are the means around their 10% and 90% points. Its count includes its share of the bonds, so a formally empty shell has one too.", "What a shell has below the lowest energy that is counted, as in the 2s bands of N, O and F, is left out, so its count can be short.", "Energies are from the valence-band top, and states are counted down to −12 eV. A shell may have gaps between its marks, so its centre is a mean and needn't be a level. Weight in a distant band can pull a mark far out, and the centre too.", "The shares of the highest filled and the lowest empty state are means over any states that are degenerate with them. Those within 0.3 eV can differ, since a flatter band nearby can outweigh that state.", "The rest of the states lies in shells that aren't named, such as most elements' outer s, or in no orbital, as between the atoms. Most metals' empty p shells aren't projected on, so their neighbours' counts and shares take in part of that weight.", "These states are calculated without spin–orbit coupling, which would split Au 5d.", "The remaining notes are on the crystal's structure and ground state.", "In our tests on compounds of Rh, Ir, Pd, Pt or Au with oxygen or a halogen, the gap in r²SCAN+rVV10 was typically 30 to 50% narrower than HSE06's, which may itself be too wide."], "values": {"filled_shells": {"Au 5d": {"electrons_per_atom": 7.9, "centre_eV": -5.28, "lower_mark_eV": -7.1, "upper_mark_eV": -0.7}, "H 1s": {"electrons_per_atom": 0.3, "centre_eV": -7.48, "lower_mark_eV": -8.2, "upper_mark_eV": -4.3}, "F 2p": {"electrons_per_atom": 5.5, "centre_eV": -2.61, "lower_mark_eV": -6.3, "upper_mark_eV": -0.6}}, "shares_within_0.3_eV_of_the_valence_band_top_percent": {"F 2p": 81, "Au 5d": 19, "the rest": 1}, "shares_within_0.3_eV_of_the_conduction_band_bottom_percent": {"F 2p": 54, "Au 5d": 42, "the rest": 3}, "shares_of_the_highest_filled_state_percent": {"F 2p": 82, "Au 5d": 17, "the rest": 1}, "shares_of_the_lowest_empty_state_percent": {"F 2p": 53, "Au 5d": 42, "the rest": 4}}, "structure": {"cell": {"a": 4.875, "b": 8.382, "c": 4.59, "beta": 96.66}, "sites": [["Au", "2a", 0, 0, 0], ["H", "2b", 0, 0.8367, 0.5], ["F", "4c", 0.1216, 0.8353, 0.7311], ["F", "4c", 0.1269, 0.1582, 0.7616], ["F", "4c", 0.157, 0.4975, 0.7551]], "relaxed_in": "r²SCAN+rVV10", "starting_structure": "a guess, made by putting other elements into another crystal's structure, and relaxing or resizing it with learned potentials"}, "ground_state": {"method": "r²SCAN+rVV10", "program": "our DFT code", "energy_above_hull_meV_per_atom": 0, "magnetic_order": "none"}, "notes_on_the_results": {"notes": ["The remaining notes are on the crystal's structure and ground state.", "The crystal's relaxation began in space group P1 with 8 atoms in the primitive cell, and ended within 0.03 Å of the higher symmetry of space group C2."]}, "run_times": {"this_property": ["Our DFT code, r²SCAN+rVV10 single point with density of states (8 atoms, 6×6×6 k-mesh, 2,028-point k-mesh for the density of states): 70 s on 16 vCPUs (Intel Xeon)."]}}